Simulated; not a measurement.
{"material": "I-43d Y₂C₃(110) on Pm-3m Ca₃PN(110)", "family": "metals on semiconductors and insulators", "design": {"substrate": "Ca3PN", "film": "Y2C3", "fit": 1}, "method": "One abrupt interface between two stoichiometric slabs in vacuum, at 0 K, with the film strained to the substrate. Indices are on the axes of each space group's standard setting. Each crystal was relaxed beforehand in r²SCAN+rVV10 in VASP. The learned potential PET-MAD ranked its faces and endings, and with D3 chose the arrangement, and but for magnetic metals and some other magnets set the film's thinning and inner displacements and each slab's far face, which DFT holds as they are. r²SCAN+rVV10 in our DFT code (PAW, 480 eV, dipole correction) relaxed up to 6 Å on each side of the interface, and the same atoms of each slab alone, for up to three pairs of endings. The values are those of the pair with the highest work of separation less the cost of its two cuts, which is the potential's less what the bare slabs gain in DFT. Band edges are those of the unstrained bulk crystals in HSE06, plus any spin–orbit shift from r²SCAN in VASP, lined up by the atoms' potentials in each slab's middle, and followed to the interface along any field there.", "check_against_measurements": {"summary": "The barriers were compared with published measurements on 249 pairs, whatever face was measured and with a pair's two barriers related by its measured gap, and were 0.45 eV off for electrons and 0.53 for holes (root mean square), with the largest misses on wide gaps. Their differences between two substrates under one metal beat predicting none, though for electrons only narrowly without the gaps of over 5 eV, but those between two metals on one substrate didn't: they were 0.44 eV off against 0.38, though 70% of those measured at 0.2 eV or more had the right sign. The works were compared with those of 62 pairs, mostly from liquid drops on ceramics or glass and then raised by 28% (the median by which the solid metals' calculated surface energies exceed their liquids' measured surface tensions), and were 0.76 J/m² too high on average, most of all on nitrides, SiC and diamond, and their differences were worse than predicting none (1.04 against 0.54 J/m²). The dipole is unchecked. Where two metals' barriers were calculated to differ by 0.65 eV or more, the measured difference was typically a third of that, so a ranking of metals is the calculation's, and may not hold in real contacts. The 25 electron barriers that were calculated at 0.6 eV or less, with 1.5 eV or more for holes, were 0.5 eV too low on average. About a fifth of the library was added after this comparison: most of its magnets, ordered alloys and semimetals, every crystal of over 24 atoms, and those with Pr, Nd or a noble gas. Eleven electron barriers with those metals, seven of them Cr's, were then 0.77 eV off, or 0.43 without Cr on BN, which was 2.2 eV too low. Three more were stopped unfinished.", "properties": {"electron barrier": {"bar": "missed, with an error in a change of substrate of 0.63 eV, against a bar of 0.40 and 1.31 for predicting no change", "least_change_taken_as_resolved": "0.65 eV"}, "hole barrier": {"bar": "missed, with an error in a change of substrate of 0.80 eV, against a bar of 0.40 and 1.71 for predicting no change", "least_change_taken_as_resolved": "0.8 eV"}}, "failed": {"a barrier's change between two metals on one substrate": "an error of 0.44 eV, against a bar of 0.40 and 0.38 for predicting no change", "work of separation": "an error in a change of 1.04 J/m², against a bar of 0.45 and 0.54 for predicting no change"}}, "known_limit": "Against measurements of liquid metals on crystals with a gap, this method's works of separation did worse than predicting no change. They are those of ideal, clean faces, and can be many times the measured ones, above all on diamond, SiC and nitrides.", "warnings": ["Nothing tests how far the two crystals would react in time, or whether this interface could be grown. Other faces, endings or oxygen contents can give very different values."], "caution": "Some of these results are doubtful; see the notes after them.", "substrate": {"formula": "Ca3PN", "space_group": "Pm-3m", "lattice_lengths_A": [4.697, 4.697, 4.697], "face": "(110)", "cells_in_the_ending": 1, "outer_planes_before_relaxing": "Ca, CaPN at 1.7 Å (the cut goes through a plane of Ca₂, and leaves it partly filled, with Ca)", "on_the_relaxed_bare_face": "each element's outermost atom lies at a depth of 0.0 Å for Ca, 1.0 Å for N and 1.3 Å for P", "hse06_gap_eV": 1.62, "r2scan_rvv10_gap_without_spin_orbit_coupling_eV": 1.11, "spin_orbit_coupling_included": false, "bare_ionisation_energy_eV": 2.2, "bare_electron_affinity_eV": 0.58}, "film": {"formula": "Y2C3", "space_group": "I-43d", "lattice_lengths_A": [8.221, 8.221, 8.221], "face": "(110)", "cells_in_the_ending": 1, "outer_planes_before_relaxing": "YC, Y at 0.6 Å, C₃ at 1.4 Å, C at 1.7 Å (the cut goes through a plane of Y₂C₂, and leaves it partly filled, with YC)", "on_the_relaxed_bare_face": "each element's outermost atom lies at a depth of 0.0 Å for Y and 0.4 Å for C", "note": "The lattice lengths are the unstrained crystal's, and the bare levels the strained film's.", "bare_work_function_eV": 2.4}, "fit": "2 cells of Y₂C₃(110) on 3 of Ca₃PN(110), with [001] along [1-11], in 93.6 Å² and 185 atoms; the film is strained by −1.0% and −1.0% in the plane and +1.6% along its normal", "values": {"electron_barrier_eV": 0.79, "hole_barrier_eV": 0.82, "work_of_separation_J_per_m2": 2.18, "shortest_distance_across_A": 2.22, "interface_dipole_eV": 1.02}, "standard_errors": {}, "definitions": {"electron_barrier_eV": "The substrate's conduction edge less the Fermi level.", "hole_barrier_eV": "The Fermi level less the substrate's valence edge.", "work_of_separation_J_per_m2": "The energy to part the interface into two relaxed slabs, with the film still strained.", "shortest_distance_across_A": "The shortest distance between an atom of the substrate and one of the film.", "interface_dipole_eV": "How far joining raises the film's levels against the substrate's, from where a common vacuum level puts them."}, "search": ["the learned potential PET-MAD, with D3's dispersion, relaxed 96 placings of 3 pairs of endings, and has a work of separation of 2.18 J/m² for this one", "Ca₃PN ends, before relaxing and in one cell of its face, in Ca, CaPN at 1.7 Å (the cut goes through a plane of Ca₂, and leaves it partly filled, with Ca)", "Y₂C₃ ends, before relaxing and in one cell of its face, in YC, Y at 0.6 Å, C₃ at 1.4 Å, C at 1.7 Å (the cut goes through a plane of Y₂C₂, and leaves it partly filled, with YC)"], "other_endings": ["in the same DFT with Y₂C₃ ending in Y₂C, Y at 0.6 Å, C₃ at 1.4 Å, C at 1.7 Å, which ranks 0.42 J/m² behind: electron barrier 0.09 eV, hole barrier 1.53 eV, dipole +2.35 eV and work of separation 1.60 J/m², with a bare work function of 3.02 eV for Y₂C₃ and Y–N nearest across (its joined cell's furthest atom, of C, moved 1.01 Å; less sure, for a field in a slab, states deep in a bare slab's gap, a slab that may have changed form and an unsettled relaxation)", "in the same DFT with Y₂C₃ ending in C, Y at 0.3 Å, C₃ at 1.1 Å, C at 1.5 Å, which ranks 0.51 J/m² behind: electron barrier 1.36 eV, hole barrier 0.26 eV, dipole +0.82 eV and work of separation 1.54 J/m², with a bare work function of 2.76 eV for Y₂C₃ and Y–N nearest across (its joined cell's furthest atom, of C, moved 1.18 Å; less sure, for charge in r²SCAN's own bands, states deep in a bare slab's gap and an unsettled relaxation)"], "bonding": "shortest distance across 2.22 Å (Y–N, the film's atom first); contacts within 1.17 times their covalent radii and 0.7 Å of both atoms' shortest: Y–N 3.2 per nm² at 2.22–2.43 Å, C–Ca 16.0 per nm² at 2.47–2.93 Å, Y–P 1.1 per nm² at 2.99 Å", "structure": {"cell_A": [[4.697, 6.643, 0.0], [-9.395, 6.643, 0.0], [0.0, 0.0, 48.0]], "symbols": "Ca Ca P N Ca Ca Ca P N Ca Ca Ca P N Ca Ca Ca P N Ca Ca Ca P N Ca Ca Ca P N Ca Ca Ca P N Ca Ca Ca P N Ca Ca Ca P N Ca Ca Ca P N Ca Ca Ca P N Ca Ca Ca P N Ca Ca Ca P N Ca Ca Ca P N Ca Ca Ca P N Ca Ca Ca P N Ca Ca Ca P N Ca Ca Ca P N Ca Ca Ca P N Ca Ca Ca P N Ca Ca Ca P N Ca Y C Y C C C C Y C Y Y C Y C C C C Y C Y Y C Y C C C C Y C Y Y C Y C C C C Y C Y Y C Y C C C C Y C Y Y C Y C C C C Y C Y Y C Y C C C C Y C Y Y C Y C C C C Y C Y", "substrate_atoms": 105, "positions_from_the_learned_potential_A": [[-7.05, 5.43, 6.76], [-4.7, 9.73, 7.79], [-4.7, 6.52, 8.1], [-2.35, 10.11, 7.82], [-2.35, 8.06, 9.28], [-2.35, 11.34, 9.78], [-4.7, 6.69, 11.18], [-4.7, 9.92, 11.25], [-2.35, 6.62, 11.17], [-7.05, 4.98, 12.83], [-2.35, 8.3, 12.83], [-4.7, 9.96, 14.49], [-4.7, 6.64, 14.49], [-2.35, 9.96, 14.49], [-2.35, 8.3, 16.15], [-7.05, 4.98, 16.15], [-4.7, 6.64, 17.81], [-4.7, 9.96, 17.81], [-2.35, 6.64, 17.81], [-7.05, 4.98, 19.47], [-2.35, 8.3, 19.47], [-4.7, 9.96, 21.13], [-4.7, 6.64, 21.13], [-2.35, 9.96, 21.13], [-2.35, 8.3, 22.79], [-7.05, 4.98, 22.79], [-4.73, 6.7, 24.42], [-4.63, 9.98, 24.17], [-2.32, 6.58, 24.48], [-2.28, 11.49, 25.88], [-2.4, 7.86, 26.35], [-4.66, 9.92, 27.0], [-5.0, 6.61, 27.44], [-2.38, 9.72, 27.73], [-2.65, 11.53, 29.08], [2.34, 5.43, 6.76], [-0.0, 3.08, 7.79], [-4.7, 13.17, 8.1], [2.34, 3.47, 7.82], [-7.05, 8.06, 9.28], [2.35, 4.7, 9.78], [-0.0, 0.04, 11.18], [-0.01, 3.27, 11.25], [-7.05, 6.62, 11.17], [2.35, 4.98, 12.83], [-7.05, 8.3, 12.83], [0.0, 3.32, 14.49], [0.0, 0.0, 14.49], [2.35, 3.32, 14.49], [-7.05, 8.3, 16.15], [2.35, 4.98, 16.15], [0.0, 0.0, 17.81], [0.0, 3.32, 17.81], [-7.05, 6.64, 17.81], [2.35, 4.98, 19.47], [-7.05, 8.3, 19.47], [0.0, 3.32, 21.13], [0.0, 0.0, 21.13], [2.35, 3.32, 21.13], [-7.05, 8.3, 22.79], [2.35, 4.98, 22.79], [-4.73, 13.12, 24.33], [-0.01, 3.25, 24.39], [-7.09, 6.63, 24.45], [2.03, 4.85, 26.07], [-7.44, 8.12, 26.37], [-0.62, 4.31, 28.96], [-4.72, 12.88, 27.45], [-6.75, 9.89, 27.85], [2.62, 5.13, 29.27], [-2.35, 5.43, 6.76], [-0.0, 9.73, 7.79], [-0.01, 6.52, 8.1], [-2.35, 3.47, 7.82], [2.35, 8.06, 9.28], [-2.35, 4.7, 9.78], [-0.0, 6.69, 11.18], [-0.01, 9.92, 11.25], [2.35, 6.62, 11.17], [-2.35, 4.98, 12.83], [-2.35, 1.66, 12.83], [0.0, 9.96, 14.49], [0.0, 6.64, 14.49], [-2.35, 3.32, 14.49], [-2.35, 1.66, 16.15], [-2.35, 4.98, 16.15], [0.0, 6.64, 17.81], [-4.7, 3.32, 17.81], [2.35, 6.64, 17.81], [-2.35, 4.98, 19.47], [-2.35, 1.66, 19.47], [-4.7, 3.32, 21.13], [0.0, 6.64, 21.13], [-2.35, 3.32, 21.13], [-2.35, 1.66, 22.79], [-2.35, 4.98, 22.79], [0.04, 6.9, 24.42], [-4.68, 3.38, 24.34], [2.34, 6.61, 24.49], [-2.12, 4.72, 25.94], [-1.96, 1.49, 26.33], [-4.72, 3.35, 27.31], [0.19, 6.84, 27.59], [-2.42, 3.3, 27.88], [-4.0, 5.54, 29.85], [2.82, 5.7, 41.24], [0.56, 6.35, 41.01], [-3.16, 10.81, 40.62], [-0.46, 6.68, 40.32], [-2.81, 8.43, 39.83], [3.21, 7.68, 39.99], [-5.29, 10.85, 39.81], [1.66, 2.65, 39.06], [3.07, 4.64, 39.04], [1.38, 6.28, 38.46], [-4.48, 12.98, 38.51], [-0.18, 4.35, 38.38], [-4.34, 9.32, 37.86], [0.49, 4.0, 37.27], [-0.41, 7.45, 37.13], [-6.53, 8.43, 37.14], [3.2, 6.91, 36.77], [2.74, 4.34, 36.13], [3.85, 6.53, 35.66], [-3.1, 11.96, 35.53], [-1.93, 8.64, 35.62], [-4.38, 9.89, 35.48], [1.56, 7.68, 35.04], [-5.04, 10.09, 34.31], [1.66, 5.16, 34.04], [0.73, 4.17, 34.0], [-0.69, 7.35, 33.88], [3.83, 6.03, 33.21], [-1.61, 8.0, 33.17], [-3.29, 9.6, 32.6], [-6.89, 9.66, 32.72], [1.94, 7.97, 32.04], [0.42, 6.07, 32.1], [2.88, 7.36, 31.25], [-5.04, 10.8, 30.89], [-4.12, 11.65, 31.26], [1.04, 4.09, 30.93], [0.25, 0.67, 30.22], [1.03, 2.86, 30.5], [-5.96, 8.65, 29.55], [-4.22, 5.7, 41.24], [-6.48, 6.35, 41.01], [-0.81, 4.16, 40.62], [-7.51, 6.68, 40.32], [-0.46, 1.79, 39.83], [-3.84, 7.68, 39.99], [-2.94, 4.21, 39.81], [-0.69, 9.29, 39.06], [-3.97, 4.64, 39.04], [-5.67, 6.28, 38.46], [-2.14, 6.33, 38.51], [-2.53, 11.0, 38.38], [-1.99, 2.68, 37.86], [-1.86, 10.64, 37.27], [-7.45, 7.45, 37.13], [0.52, 8.43, 37.14], [-3.84, 6.91, 36.77], [-4.31, 4.34, 36.13], [-3.2, 6.53, 35.66], [-0.75, 5.32, 35.53], [0.42, 2.0, 35.62], [-2.04, 3.24, 35.5], [-5.5, 7.69, 35.08], [-2.62, 3.56, 34.35], [-5.32, 5.13, 34.04], [-1.57, 10.83, 34.05], [-7.6, 7.48, 33.9], [-3.14, 6.06, 33.25], [0.79, 1.18, 33.07], [-0.91, 2.94, 32.52], [0.25, 9.59, 32.71], [-4.85, 7.48, 31.63], [-6.67, 5.97, 32.17], [-3.86, 7.9, 30.87], [-1.84, 4.9, 31.29], [-1.72, 6.02, 30.65], [-1.13, 10.63, 30.85], [-1.91, 8.27, 29.6], [-0.22, 9.89, 30.21], [1.62, 8.63, 29.56]], "relaxed_positions_A": [[-7.05, 5.43, 6.76], [-4.7, 9.73, 7.79], [-4.7, 6.52, 8.1], [-2.35, 10.11, 7.82], [-2.35, 8.06, 9.28], [-2.35, 11.34, 9.78], [-4.7, 6.69, 11.18], [-4.7, 9.92, 11.25], [-2.35, 6.62, 11.17], [-7.05, 4.98, 12.83], [-2.35, 8.3, 12.83], [-4.7, 9.96, 14.49], [-4.7, 6.64, 14.49], [-2.35, 9.96, 14.49], [-2.35, 8.3, 16.15], [-7.05, 4.98, 16.15], [-4.7, 6.64, 17.81], [-4.7, 9.96, 17.81], [-2.35, 6.64, 17.81], [-7.05, 4.98, 19.47], [-2.35, 8.3, 19.47], [-4.7, 9.96, 21.13], [-4.7, 6.64, 21.13], [-2.35, 9.96, 21.13], [-2.35, 8.3, 22.79], [-7.05, 4.98, 22.79], [-4.71, 6.7, 24.44], [-4.62, 9.97, 24.19], [-2.31, 6.58, 24.47], [-2.26, 11.56, 25.94], [-2.36, 8.01, 26.24], [-4.67, 9.97, 27.0], [-4.88, 6.64, 27.48], [-2.4, 9.75, 27.74], [-2.74, 11.49, 29.15], [2.34, 5.43, 6.76], [-0.0, 3.08, 7.79], [-4.7, 13.17, 8.1], [2.34, 3.47, 7.82], [-7.05, 8.06, 9.28], [2.35, 4.7, 9.78], [-0.0, 0.04, 11.18], [-0.01, 3.27, 11.25], [-7.05, 6.62, 11.17], [2.35, 4.98, 12.83], [-7.05, 8.3, 12.83], [0.0, 3.32, 14.49], [0.0, 0.0, 14.49], [2.35, 3.32, 14.49], [-7.05, 8.3, 16.15], [2.35, 4.98, 16.15], [0.0, 0.0, 17.81], [0.0, 3.32, 17.81], [-7.05, 6.64, 17.81], [2.35, 4.98, 19.47], [-7.05, 8.3, 19.47], [0.0, 3.32, 21.13], [0.0, 0.0, 21.13], [2.35, 3.32, 21.13], [-7.05, 8.3, 22.79], [2.35, 4.98, 22.79], [-4.72, 13.12, 24.36], [-0.02, 3.27, 24.41], [-7.08, 6.64, 24.47], [1.98, 4.89, 26.11], [-7.42, 8.17, 26.36], [-0.65, 4.33, 29.02], [-4.7, 12.98, 27.54], [-6.74, 9.9, 27.88], [2.65, 5.12, 29.3], [-2.35, 5.43, 6.76], [-0.0, 9.73, 7.79], [-0.01, 6.52, 8.1], [-2.35, 3.47, 7.82], [2.35, 8.06, 9.28], [-2.35, 4.7, 9.78], [-0.0, 6.69, 11.18], [-0.01, 9.92, 11.25], [2.35, 6.62, 11.17], [-2.35, 4.98, 12.83], [-2.35, 1.66, 12.83], [0.0, 9.96, 14.49], [0.0, 6.64, 14.49], [-2.35, 3.32, 14.49], [-2.35, 1.66, 16.15], [-2.35, 4.98, 16.15], [0.0, 6.64, 17.81], [-4.7, 3.32, 17.81], [2.35, 6.64, 17.81], [-2.35, 4.98, 19.47], [-2.35, 1.66, 19.47], [-4.7, 3.32, 21.13], [0.0, 6.64, 21.13], [-2.35, 3.32, 21.13], [-2.35, 1.66, 22.79], [-2.35, 4.98, 22.79], [0.04, 6.86, 24.4], [-4.7, 3.36, 24.38], [2.34, 6.61, 24.51], [-2.13, 4.81, 26.03], [-1.98, 1.54, 26.31], [-4.74, 3.38, 27.35], [0.15, 6.84, 27.63], [-2.43, 3.3, 27.94], [-4.0, 5.46, 29.92], [2.81, 5.7, 41.29], [0.55, 6.35, 41.07], [-3.17, 10.81, 40.68], [-0.47, 6.68, 40.38], [-2.82, 8.43, 39.89], [3.2, 7.68, 40.04], [-5.31, 10.85, 39.86], [1.65, 2.65, 39.11], [3.06, 4.64, 39.09], [1.36, 6.28, 38.51], [-4.5, 12.98, 38.56], [-0.2, 4.36, 38.43], [-4.36, 9.32, 37.91], [0.48, 4.0, 37.32], [-0.42, 7.45, 37.18], [-6.54, 8.43, 37.19], [3.19, 6.91, 36.82], [2.73, 4.35, 36.18], [3.83, 6.53, 35.71], [-3.12, 11.96, 35.58], [-1.94, 8.65, 35.67], [-4.38, 9.88, 35.48], [1.57, 7.67, 35.09], [-5.09, 10.13, 34.35], [1.53, 5.25, 34.21], [0.8, 4.14, 34.06], [-0.77, 7.3, 33.95], [3.9, 6.04, 33.27], [-1.61, 7.99, 33.19], [-3.33, 9.59, 32.65], [-6.91, 9.61, 32.73], [1.87, 8.0, 32.09], [0.39, 6.11, 32.14], [2.8, 7.36, 31.33], [-5.01, 10.74, 30.88], [-4.18, 11.63, 31.35], [1.08, 4.13, 31.01], [0.24, 0.74, 30.34], [1.0, 2.94, 30.52], [-5.94, 8.65, 29.58], [-4.24, 5.7, 41.29], [-6.5, 6.35, 41.07], [-0.82, 4.16, 40.68], [-7.52, 6.68, 40.38], [-0.47, 1.79, 39.89], [-3.85, 7.68, 40.04], [-2.96, 4.21, 39.86], [-0.7, 9.29, 39.11], [-3.99, 4.64, 39.09], [-5.68, 6.28, 38.51], [-2.15, 6.34, 38.56], [-2.55, 11.0, 38.43], [-2.01, 2.68, 37.91], [-1.87, 10.64, 37.32], [-7.47, 7.45, 37.18], [0.5, 8.43, 37.19], [-3.86, 6.91, 36.82], [-4.32, 4.35, 36.18], [-3.21, 6.53, 35.71], [-0.77, 5.32, 35.58], [0.41, 2.0, 35.67], [-1.98, 3.21, 35.44], [-5.52, 7.66, 35.11], [-2.72, 3.63, 34.39], [-5.5, 5.27, 34.26], [-1.54, 10.8, 34.1], [-7.68, 7.48, 33.91], [-3.11, 6.09, 33.26], [0.84, 1.14, 32.91], [-0.99, 2.98, 32.63], [0.18, 9.6, 32.75], [-4.83, 7.36, 31.72], [-6.69, 5.93, 32.24], [-3.88, 7.83, 30.94], [-1.86, 4.89, 31.39], [-1.72, 6.0, 30.71], [-1.22, 10.51, 30.87], [-1.99, 8.19, 29.55], [-0.27, 9.81, 30.26], [1.58, 8.56, 29.54]], "largest_force_eV_per_A": 0.238}, "notes_on_the_results": {"warnings": ["The slab of Ca₃PN carries a field, by which its levels are put 0.17 eV lower at the interface than in its middle. The values are less sure for that.", "Alone, the slab of Ca₃PN has states deep in its gap, as a face that isn't fully reconstructed does. Its bare levels, the dipole and the work may therefore be far from a real surface's, and so may the line-up where the crystals hardly bond.", "The joined cell has rearranged, moving an atom of Ca in Ca₃PN by 1.8 Å and an atom of C in Y₂C₃ by 1.2 Å, and another search could end elsewhere.", "The crystals have begun to react or mix, and the values include that. These atoms have lost at least half of their shortest bonds to their own crystal, and are bonded to the other: 2 Ca of Ca₃PN (from N to C).", "Relaxation hadn't settled in the joined cell (0.24 eV/Å)."]}, "run_times": ["structure search with the learned potential PET-MAD and D3 (185 atoms): 862 s on 16 vCPUs (AMD EPYC).", "r²SCAN+rVV10 potentials and edges of a bulk crystal in our DFT code (5 atoms): 4 s on 16 vCPUs (AMD EPYC).", "HSE06 band edges of a bulk crystal in our DFT code (5 atoms): 7 s on 16 vCPUs (AMD EPYC).", "r²SCAN+rVV10 relaxation of a slab in our DFT code, 11 runs (80 to 185 atoms): 370 to 6,268 s each on 16 vCPUs (Intel Xeon).", "r²SCAN+rVV10 single point of a slab in our DFT code, 3 runs (185 atoms): 1,001 to 1,567 s each on 60 vCPUs (AMD EPYC, Intel Xeon).", "r²SCAN+rVV10 relaxation of a slab in our DFT code, 2 runs (80 to 105 atoms): 160 to 179 s each on 16 vCPUs (Intel Xeon).", "r²SCAN+rVV10 single point of a slab in our DFT code, 2 runs (80 to 105 atoms): 96 to 199 s each on 16 vCPUs (Intel Xeon).", "r²SCAN+rVV10 single point of a slab in our DFT code, 2 runs (80 atoms): 319 to 341 s each on 16 vCPUs (Intel Xeon)."]}